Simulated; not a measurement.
{"material": "amorphous Si₁₈Se₈₂", "family": "chalcogenide glasses", "design": {"Ge": 0, "As": 0, "Sb": 0, "Si": 18, "Ga": 0, "chalcogens": {"Se": 100}}, "nominal_atomic_percent": {"Si": 18, "Se": 82.0}, "method": "One small cell of this glass, which a learned potential quenched from the melt. r²SCAN-D3 in the DFT code relaxed the atoms without spin, in a cell whose volume the potential had set, and HSE06 was run on the result. A gap lies between a cell's highest filled and lowest empty levels at Γ. The gap without tail states leaves about four orbitals per hundred atoms out of each band. The formation energy is from the elements' crystals, with no correction. The quench is many orders of magnitude faster than any real melt's, and the glass has no hydrogen or pores, so a deposited film may be denser or lighter. This composition may crystallise or unmix when it is really melted. In tests r²SCAN-D3 lowered the potential's resting cells by 20 to 75 meV/atom, so the potential's structures are approximate.", "check_against_measurements": "None of these values has been checked against measurements.", "atoms_in_the_cell": {"Se": 65, "Si": 14}, "shows_crystalline_order": false, "formation_energy_ev_per_atom": -0.16, "r2scan_gap_ev": 0.242, "r2scan_gap_without_tail_states_ev": 1.744, "hse06_gap_ev": 0.393, "hse06_gap_without_tail_states_ev": 2.34, "relaxation": {"converged": true, "steps": 58, "energy_change_ev": -2.58, "largest_force_left_ev_per_angstrom": 0.052}, "structure_from_the_learned_potential": {"cubic_cell_side_angstrom": 13.713, "positions_angstrom": {"Se": [[0.043, 2.833, 4.417], [10.43, 4.631, 3.954], [8.119, 3.615, 1.485], [7.335, 1.872, 12.383], [13.305, 7.419, 4.549], [1.823, 10.234, 1.557], [9.782, 12.768, 10.452], [13.374, 13.316, 9.816], [1.341, 8.077, 8.98], [0.951, 4.116, 11.376], [8.83, 11.912, 4.06], [5.047, 7.492, 10.354], [3.281, 10.607, 10.602], [7.368, 1.632, 10.034], [11.964, 0.349, 8.057], [4.665, 11.187, 4.24], [11.8, 9.662, 9.087], [1.102, 2.826, 7.867], [11.818, 6.275, 7.309], [2.982, 7.101, 3.772], [11.287, 5.499, 9.488], [8.413, 12.405, 0.834], [4.911, 11.931, 7.681], [9.068, 10.824, 6.141], [4.013, 6.901, 0.069], [12.356, 12.777, 5.217], [13.053, 3.424, 0.972], [10.893, 9.661, 1.252], [3.692, 12.666, 9.566], [3.817, 2.134, 9.944], [12.747, 11.531, 3.229], [4.94, 13.395, 3.401], [12.103, 12.588, 13.415], [0.176, 9.682, 7.686], [7.778, 2.048, 4.867], [2.917, 4.96, 0.779], [12.508, 2.574, 7.511], [6.737, 12.069, 12.889], [9.544, 1.2, 6.234], [5.772, 0.257, 6.906], [11.474, 2.116, 11.701], [4.187, 3.273, 13.367], [3.78, 2.894, 5.138], [8.199, 8.476, 12.623], [5.463, 9.76, 10.892], [0.936, 6.526, 2.739], [10.642, 9.146, 5.557], [8.178, 7.346, 2.455], [0.983, 2.366, 2.294], [2.036, 10.058, 5.849], [8.662, 8.015, 8.606], [8.028, 4.451, 7.709], [5.6, 0.421, 12.981], [4.699, 4.337, 9.637], [10.773, 6.069, 0.426], [5.38, 9.974, 2.369], [3.097, 7.149, 11.615], [2.071, 6.561, 7.321], [8.013, 5.206, 11.14], [10.605, 1.07, 2.629], [2.09, 13.592, 5.851], [1.117, 12.284, 2.468], [3.93, 10.783, 0.696], [9.618, 10.586, 11.482], [1.382, 0.879, 12.659]], "Si": [[2.603, 2.621, 11.831], [9.041, 5.841, 9.215], [10.322, 13.587, 4.544], [1.661, 7.88, 5.475], [1.738, 2.13, 5.785], [9.246, 2.786, 3.284], [6.965, 3.849, 9.64], [10.735, 8.255, 7.662], [4.155, 0.66, 5.317], [10.186, 11.322, 13.563], [9.479, 7.962, 0.655], [9.362, 5.436, 2.095], [13.539, 2.555, 12.604], [11.704, 13.56, 11.391]]}}, "structure_relaxed_by_dft": {"cubic_cell_side_angstrom": 13.713, "positions_angstrom": {"Se": [[0.109, 2.935, 3.995], [10.842, 4.676, 3.505], [7.938, 3.578, 1.905], [7.956, 1.826, 12.011], [13.037, 7.595, 4.982], [1.449, 9.782, 1.866], [9.566, 12.932, 9.671], [13.469, 12.696, 9.757], [1.044, 6.665, 8.935], [0.834, 4.141, 11.82], [9.018, 12.487, 5.957], [4.48, 7.392, 10.776], [3.651, 10.065, 8.37], [7.293, 1.932, 9.753], [13.366, 0.265, 7.763], [5.198, 11.488, 4.518], [11.837, 8.591, 9.912], [2.028, 3.185, 7.098], [11.496, 5.832, 7.221], [2.668, 7.482, 3.948], [10.478, 4.931, 9.161], [8.398, 11.799, 1.0], [5.725, 12.845, 7.669], [10.297, 11.655, 7.741], [3.658, 7.016, 0.564], [12.65, 12.785, 5.109], [12.289, 2.435, 0.711], [11.134, 9.392, 0.427], [3.653, 12.328, 8.773], [3.575, 1.967, 10.298], [12.139, 11.398, 3.221], [6.125, 13.535, 3.713], [11.64, 12.573, 12.822], [0.385, 8.869, 9.406], [8.496, 2.681, 5.607], [2.797, 4.935, 1.18], [13.652, 2.575, 7.983], [6.601, 12.222, 13.252], [10.645, 2.097, 6.422], [5.33, 1.335, 7.056], [11.627, 2.015, 10.916], [4.065, 3.316, 13.69], [4.112, 3.181, 4.265], [7.814, 8.614, 12.631], [5.167, 9.521, 10.262], [0.947, 6.024, 3.482], [11.598, 9.323, 6.177], [8.35, 7.358, 2.263], [0.506, 1.788, 1.939], [1.638, 10.546, 6.084], [8.732, 8.142, 8.349], [6.855, 5.08, 7.675], [6.288, 0.812, 13.317], [4.149, 4.182, 9.756], [10.438, 5.825, 13.633], [5.155, 10.105, 2.652], [2.638, 7.576, 12.238], [2.5, 7.015, 7.153], [7.592, 5.448, 11.065], [10.182, 0.825, 2.965], [2.496, 0.107, 4.79], [0.162, 11.794, 1.759], [3.482, 10.703, 1.128], [8.925, 10.256, 11.29], [1.277, 0.733, 12.671]], "Si": [[2.508, 2.63, 12.175], [8.467, 5.982, 9.015], [10.646, 0.199, 5.118], [1.389, 8.458, 5.654], [2.084, 2.344, 4.974], [9.391, 2.896, 3.536], [6.438, 4.059, 9.669], [10.977, 7.977, 7.845], [4.587, 1.02, 4.904], [9.93, 11.081, 13.153], [9.449, 7.857, 0.322], [9.386, 5.357, 1.895], [13.341, 2.299, 12.409], [11.532, 13.436, 10.717]]}}, "run_times": ["a learned potential's quench at 0.5 K/ps in LAMMPS, 4 melts to a run, 4 runs (400 atoms): 5,364 to 5,539 s each on 4 vCPUs (AMD EPYC).", "a learned potential's quench of 6 small cells in LAMMPS (79 atoms): 212 s on 4 vCPUs (AMD EPYC).", "r²SCAN-D3 relaxation, 6 runs (78 to 82 atoms): 201 to 990 s each on 16 vCPUs (AMD EPYC, Intel Xeon).", "r²SCAN-D3 single point, 6 runs (78 to 82 atoms): 7 to 16 s each on 16 vCPUs (AMD EPYC, Intel Xeon).", "HSE06 single point, 6 runs (78 to 82 atoms): 23 to 74 s each on 16 vCPUs (AMD EPYC, Intel Xeon)."]}